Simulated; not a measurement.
{"property": "local vibrational modes of a defect", "host": "α-quartz SiO₂", "formula": "SiO2", "defect": "Hf on a site of Si paired with an interstitial O", "symbol": "Hf_Si–O_i", "charge": "-1", "space_group_of_the_host": "P3_221", "series": ["Local modes of an interstitial O paired with another defect, in α-quartz SiO₂", "Local modes of Hf_Si–O_i in α-quartz SiO₂, by charge", "Local modes of Hf_Si–O_i(-1) across hosts"], "method": "Every value is calculated by DFT, and not measured, in the plane-wave PAW program VASP 6.6.1, and is in the meta-GGA r²SCAN unless it's under another method's name. The cell has 72 sites, on the lattice of r²SCAN in our DFT code, with one mean-value k-point, a cutoff of 500 eV and the PAW files Hf_sv_GW, O_GW_new and Si. Its charge has a uniform background, and its forces no correction for that. Each run began with a rough one in PBEsol, from neutral atoms, whose mismatch in charge can set off a BRMIX warning there. The form and spin that it starts from were the lowest at this charge in HSE06, in a search of many sites, shapes and spins in our DFT code, on an earlier build, in which this charge is stable for some Fermi levels. That leaves out states whose carrier spreads into the host's bands. Such a search misses a lower form in about 4% of cases. r²SCAN relaxed that start, and moved the light atom (O#1) by ±0.02 Å along three axes. The other force constants began as the perfect supercell's in r²SCAN, with guessed springs for new bonds. Those that a local mode needs were then calculated, by further moves along it, until at least 95% of it lay along calculated moves. That analysis is by our own code. To compare methods, the screened hybrid HSE06 and the GGAs PBEsol and RPBE were each set to relax the defect in that cell, and to move one light atom there along its stiffest axis. All keep that one lattice. Each method's own would change its values. There is no dispersion term, spin–orbit coupling, temperature or zero-point expansion of the lattice.", "lab_check": "For modes of heavier atoms, r²SCAN passed a check against 45 measured lines in semiconductors, with none in an oxide. It found no mode for one. Its harmonic values of the rest were 2.0% off on average and 9% at worst, and its changes between defects in one host were 8% off, with the right sign in 269 of the 270 that were over 3%. HSE06 was about 2% off, and PBEsol and RPBE 3 to 4% too low. Over both H and heavier atoms, 45 isotope shifts were 4.6% off. Most of the measured lines were read in abstracts, reviews and tables, and no mode in a gap of the host's bands was among them.", "known_error": "In 95 defects in oxides, nitrides and other crystals with wide gaps, a cell of about twice this size changed local modes by 0.5% on average and 2.6% at most, but for one that relaxed otherwise. A 2×2×2 k-mesh changed those of about 120 defects by 0.2% on average and 3% at most. Harder PAW files at 950 eV changed 115 defects' modes by 0.5% on average and 7% at most. Moving every atom changed three defects' by at most 0.2%. A mode near a band's edge can count as local in one cell and not in another, and one can be missed if it's weakly localised, above all in a gap, or if it lies mostly on a displaced neighbour. Under 1,000 cm⁻¹ HSE06's values, which come from its forces, are now and then rough. ", "definitions": "A local mode here lies outside the perfect crystal's phonon bands (over 1% above their top, or in a gap and 2.5% clear of them), and has at least 30% of its kinetic energy on the light atoms and their neighbours. The defect's other atoms may have modes of their own, which are given apart, and only where they were calculated and lie over 2% above the bands. The point group is that of the atoms within about 3 Å of the defect, to 0.05 Å. Modes that it makes degenerate are given as one, at their mean, since the cell's shape and its k-points can split them, and can lower the point group too. Wavenumbers are harmonic unless they're called anharmonic, and are for each element's commonest isotope. Whether a mode shows in infrared absorption or Raman scattering isn't calculated. A light atom's force constants and own wavenumbers are with every other atom held, along its three principal axes, and aren't lines of a spectrum. Its quartiles are those of the wavenumbers among which its kinetic energy along that axis is shared once all atoms move. Inside the host's bands these are rough, since they rest mostly on the perfect crystal's force constants, and are no sharp lines. A small v is a vacancy.", "structure_in_r²SCAN": {"shape": "One O lies between the sites, with 1 Si at 1.79 Å, 1 Hf at 2.05 Å and 1 O at 2.07 Å. One Hf lies on a 4-fold site of Si, with 5 O at 1.94 to 2.05 Å. Those two atoms are 2.05 Å apart.", "point_group": "C1", "atoms_Å": {"O#1": "0.000 0.000 0.000", "Si#2": "-0.631 0.165 1.671", "Hf#3": "0.306 -2.028 -0.124", "O#4": "-1.192 -1.303 1.076"}, "largest_force_left_eV/Å": 0.007}, "electrons_in_r²SCAN": {"net_spin_μB": 1, "moments_in_the_atoms'_spheres_μB": {"O#1": 0.52, "O#4": 0.4}, "least_gap_within_one_spin_at_the_k_point_eV": 2.64, "energies_of_other_net_spins_above_it_unrelaxed_eV": {"3 μB": 6.73}}, "top_of_the_host's_phonon_bands_in_r²SCAN": "1226 cm⁻¹, from the force constants of a perfect cell of 144 sites. Those lack the long-range field of the longest longitudinal optical waves, which may lie higher, or in a gap. Without that field a gap among the optical bands can also close, and a mode in it then isn't listed.", "local_modes": "In r²SCAN none was found about O#1, whose motion is shared among the host's own modes, or only weakly localised.", "light_atoms_in_r²SCAN": [{"atom": "O#1", "neighbours_Å": {"Si#2": 1.794, "Hf#3": 2.055, "O#4": 2.068}, "principal_axes": [{"axis": "0.28 -0.86 -0.43", "force_constant_eV/Å²": 18.6, "own_wavenumber_cm⁻¹": 563, "quartiles_cm⁻¹": [520, 590, 590]}, {"axis": "-0.43 -0.51 0.74", "force_constant_eV/Å²": 15.8, "own_wavenumber_cm⁻¹": 519, "quartiles_cm⁻¹": [380, 420, 630]}, {"axis": "0.86 0.03 0.51", "force_constant_eV/Å²": 5.32, "own_wavenumber_cm⁻¹": 301, "quartiles_cm⁻¹": [160, 250, 360]}]}], "own_wavenumber_of_O#1_along_its_stiffest_axis": {"by_method_cm⁻¹": {"r²SCAN": 563, "HSE06": 567, "PBEsol": 554, "RPBE": 547}, "methods'_range_as_%_of_their_mean": 3.5}, "bonds_by_method_Å": {"O#1–Si#2": {"r²SCAN": 1.794, "HSE06": 1.787, "PBEsol": 1.787, "RPBE": 1.798}}, "host_crystal": {"primitive_cell_Å": ["4.9192 0.0000 0.0000", "-2.4596 4.2602 0.0000", "0.0000 0.0000 5.4160"], "supercell_matrices": {"72 sites": [[-1, -2, -1], [1, 2, -1], [2, 0, -1]]}}, "run_times": ["r²SCAN relaxation, force constants and local modes, in VASP, in the small cell (73 atoms): 3,794 s on 16 vCPUs (AMD EPYC).", "HSE06 relaxation and displacements, in VASP, in the small cell (73 atoms): 2,883 s on 32 vCPUs (AMD EPYC).", "PBEsol relaxation and displacements, in VASP, in the small cell (73 atoms): 665 s on 16 vCPUs (AMD EPYC).", "RPBE relaxation and displacements, in VASP, in the small cell (73 atoms): 805 s on 16 vCPUs (AMD EPYC).", "r²SCAN single point at another spin, in VASP, in the small cell (73 atoms): 201 s on 16 vCPUs (AMD EPYC)."]}